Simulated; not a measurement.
{"title": "Ar dissolved in ZrSi₂, between its sites and at its vacancies", "series": ["Ar in silicides, at vacancies", "Ar in silicides, between the sites", "Light impurities in ZrSi₂, at Si vacancies", "Light impurities in ZrSi₂, at Zr vacancies", "Light impurities in ZrSi₂, between the sites"], "method": "Plane-wave PAW DFT in VASP 6.6.1, in a neutral periodic cell of the ideal crystal, of fixed size, with no spin–orbit coupling. The supercells have no spin, though PBEsol tested the guest's main structures for a moment. The learned potentials PET-MAD-S 1.6 and PET-OMat-S 1.0 proposed structures and shaped the optimiser's steps, and give none of the values. r²SCAN relaxed them with quicker settings: a coarse 2×2×2 k-mesh, a smearing of 0.2 eV, a cutoff of 400 eV, and softer PAW datasets, some with fewer semicore shells. Those also gave the guest's force constants, by central differences with the host held still. Its final energies are single points at 500 eV, with the recommended or harder datasets, on a 4×4×4 mesh in the coarse mesh's density (Harris's energy), extrapolated from a smearing of 0.1 eV to none. For those each structure was given any symmetry that it had within 0.1 Å, and stretched to those datasets' lattice, which was relaxed at 800 eV. r²SCAN+rVV10, PBEsol and RPBE gave single points at those structures on the coarse mesh, stretched to each one's own lattice (for r²SCAN+rVV10 only to first order, by the pressure), and take r²SCAN's correction for the mesh and its force constants. Each relaxed its own gases and elements.", "search": "Each potential relaxed the guest from starts all over the crystal and within 2.8 Å of each vacancy, and shook the lowest forms. Forms with a neighbour of another element in the vacancy, and the guest at that neighbour's site, were also sought. r²SCAN screened the unlike low ones by single points, and relaxed the likeliest. A lower form can be missed, and the guest meets no other defect or guest. Twenty random cases were searched again, harder and from another seed but with the same potentials. They gave no lower interstitial, and one trap that was 0.04 eV lower. ", "definitions": "A solution energy is that of putting one guest atom in the crystal, in the lowest form found, and is positive where that costs energy. It's static unless it has the zero-point energies, of the guest and the gas alone. At a vacancy the guest may take the empty site or lie beside it, and the removed atom joins its own pure element (diamond-cubic Si; hexagonal close-packed Zr), so those energies are lower in a crystal that is poor in that element, and the sites are not for one equilibrium. A binding energy is that gained when an interstitial guest meets a vacancy that is already there. A solubility is the guests per host atom in equilibrium with 1 bar of each named gas, for an ideal gas and guests that don't meet. Above about −2 it only says how far the guest's activity must fall for the solution to be dilute, and any compound that the guest forms with the host would cap it. Values at a temperature count the guest's own harmonic vibrations and its equivalent places, but not the host's vibrations, expansion, melting or changes of phase, which can be worth a decade or two. A relaxation volume is the defect's swelling of the crystal at a fixed shape: the rise in the cell's pressure times its volume, over the bulk modulus for an even scaling of the perfect crystal. A free crystal's can differ much where the crystal is anisotropic or its atoms shift under pressure, and a small one even in sign. The strain energy is roughly what the even swelling would release, and hasn't been taken off.", "known_errors": "We found no sound measurement for this sort of guest and host, so these values are unchecked. In tests, a still finer mesh moved solution and binding energies by up to 0.07 eV (6%) in eight cases, harder datasets at 600 eV by up to 0.04 eV (1%) in six, and a self-consistent density moved five solution energies by up to 0.03 eV (1%). Seventeen metals' vacancies were within 3% of a second program's. The fine mesh's own correction can be 0.6 eV (20 to 60%), so the other methods, which borrow it, aren't wholly independent. The cell's size wasn't tested. Relaxation volumes come from the coarse mesh, and were up to 12% off for five interstitials, and probably about 20% for copper's vacancy, though one doubtful test gave 50%.", "host": {"name": "ZrSi₂", "structure": "ZrSi₂ type (C49)", "space_group": "Cmcm (63)", "r²SCAN lattice constants, Å": [3.688, 14.867, 3.666], "r²SCAN bulk modulus, under a uniform stretch with no relaxation, GPa": 136, "supercell": "120 sites, about 14 Å or more from their images", "formation energy, eV per atom": {"r²SCAN": -0.66, "r²SCAN+rVV10": -0.68, "PBEsol": -0.76, "RPBE": -0.63}, "r²SCAN mean Bader charges, e": {"Zr": 1.41, "Si": -0.71}}, "forms": {"as an interstitial": {"solution energy, eV": {"from Ar gas": {"static": {"r²SCAN": 8.16, "r²SCAN+rVV10": 8.08, "PBEsol": 8.12, "RPBE": 8.39}, "with zero-point energies": {"r²SCAN": 8.21, "r²SCAN+rVV10": 8.12, "PBEsol": 8.16, "RPBE": 8.44}}}, "agreement": "r²SCAN, r²SCAN+rVV10, PBEsol and RPBE put the static solution energy from Ar gas from 8.08 to 8.39 eV, a spread of 4% of r²SCAN's value.", "log₁₀ of the solubility in this form": {"under Ar": {"100 °C": {"r²SCAN": -117.4, "r²SCAN+rVV10": -116.2, "PBEsol": -116.7, "RPBE": -120.5}, "400 °C": {"r²SCAN": -68.0, "r²SCAN+rVV10": -67.4, "PBEsol": -67.6, "RPBE": -69.7}, "800 °C": {"r²SCAN": -45.1, "r²SCAN+rVV10": -44.7, "PBEsol": -44.9, "RPBE": -46.2}}}, "r²SCAN's lowest form": {"form": "The guest is on a site of Si, 0.69 Å from its centre. An atom of Si (2.7 Å from the guest) lies off the sites, or shares one.", "guest's nearest atoms' distances, Å": {"Zr": [2.46, 2.62], "Si": [2.66, 2.81, 2.81, 2.99, 2.99, 3.05, 3.05]}, "guest's Bader charge, e": -0.23, "guest's Bader volume, Å³": 15.7, "quanta of the guest's vibrations, meV": [20, 23, 44], "relaxation volume, Å³": 27.4, "strain energy of the fixed cell, eV": 0.16, "atoms around the guest (x y z from it, Å)": "Zr -1.87 -1.61 0.00; Zr 2.20 -1.42 0.00; Si 2.09 1.64 0.00; Si -1.85 0.70 -2.00; Si -1.85 0.70 2.00; Si 0.19 -2.36 -1.83; Si 0.19 -2.36 1.83; Si 2.10 0.67 -2.11; Si 2.10 0.67 2.11; Zr 0.26 2.86 -1.86; Zr 0.26 2.86 1.86"}, "other low forms": [{"static energy over that form, eV": {"r²SCAN": 0.03, "r²SCAN+rVV10": 0.03, "PBEsol": 0.01, "RPBE": 0.03}, "in r²SCAN": {"form": "The guest is on a site of Si, 0.66 Å from its centre. An atom of Si (2.7 Å from the guest) lies off the sites, or shares one.", "guest's nearest atoms' distances, Å": {"Zr": [2.47, 2.65], "Si": [2.65, 2.79, 2.79, 3.04, 3.04, 3.06, 3.06]}, "guest's Bader charge, e": -0.23, "guest's Bader volume, Å³": 15.7, "quanta of the guest's vibrations, meV": [22, 23, 43], "relaxation volume, Å³": 27.3, "strain energy of the fixed cell, eV": 0.16, "atoms around the guest (x y z from it, Å)": "Zr 0.00 1.68 -1.81; Zr 0.00 1.50 2.19; Si 0.00 -1.59 2.13; Si 2.04 -0.64 -1.80; Si -2.04 -0.64 -1.80; Si 1.82 2.42 0.21; Si -1.82 2.42 0.21; Si 2.12 -0.62 2.12; Si -2.12 -0.62 2.12; Zr 1.87 -2.80 0.28; Zr -1.87 -2.80 0.28; Si 0.00 -0.62 -3.41"}}]}, "at the Si vacancy": {"site": "Si has 2 kinds of site, and its lowest vacancy found is on the Wyckoff site 4c alone, and on another site 4c with the guest, so the binding energy includes that move.", "lone vacancy's formation energy, eV": {"r²SCAN": 0.84, "r²SCAN+rVV10": 0.94, "PBEsol": 1.29, "RPBE": 0.91}, "solution energy, with the making of the vacancy, eV": {"from Ar gas": {"static": {"r²SCAN": 5.38, "r²SCAN+rVV10": 5.33, "PBEsol": 5.59, "RPBE": 5.73}, "with zero-point energies": {"r²SCAN": 5.41, "r²SCAN+rVV10": 5.35, "PBEsol": 5.62, "RPBE": 5.76}}}, "binding energy, eV": {"static": {"r²SCAN": 3.62, "r²SCAN+rVV10": 3.69, "PBEsol": 3.82, "RPBE": 3.58}, "with zero-point energies": {"r²SCAN": 3.64, "r²SCAN+rVV10": 3.71, "PBEsol": 3.83, "RPBE": 3.59}}, "agreement": "r²SCAN, r²SCAN+rVV10, PBEsol and RPBE put the static binding energy from 3.58 to 3.82 eV, a spread of 7% of r²SCAN's value.", "log₁₀ of the vacancies per host atom that would trap half of the guests": {"100 °C": {"r²SCAN": -49.6, "r²SCAN+rVV10": -50.5, "PBEsol": -52.1, "RPBE": -49.0}, "400 °C": {"r²SCAN": -27.7, "r²SCAN+rVV10": -28.2, "PBEsol": -29.1, "RPBE": -27.3}, "800 °C": {"r²SCAN": -17.5, "r²SCAN+rVV10": -17.8, "PBEsol": -18.4, "RPBE": -17.3}}, "in r²SCAN": {"form": "The guest is on a site of Si, 0.07 Å from its centre.", "guest's nearest atoms' distances, Å": {"Si": [2.85, 2.85, 2.85, 2.85, 3.38, 3.38, 3.47, 3.47, 3.64, 3.64, 3.66, 3.66], "Zr": [2.87, 2.87, 2.96, 2.96]}, "guest's Bader charge, e": -0.19, "guest's Bader volume, Å³": 16.9, "quanta of the guest's vibrations, meV": [10, 23, 26], "relaxation volume, Å³": 14.0, "strain energy of the fixed cell, eV": 0.04, "atoms around the guest (x y z from it, Å)": "Si -2.03 -0.08 -2.00; Si -2.03 -0.08 2.00; Si 2.03 -0.08 -2.00; Si 2.03 -0.08 2.00; Zr 1.96 2.10 0.00; Zr -1.96 2.10 0.00; Zr 0.00 -2.24 -1.94; Zr 0.00 -2.24 1.94; Si 0.00 2.85 1.82; Si 0.00 2.85 -1.82; Si 1.79 -2.97 0.00; Si -1.79 -2.97 0.00"}}, "at the Zr vacancy": {"lone vacancy's formation energy, eV": {"r²SCAN": 3.66, "r²SCAN+rVV10": 3.74, "PBEsol": 3.68, "RPBE": 3.37}, "solution energy, with the making of the vacancy, eV": {"from Ar gas": {"static": {"r²SCAN": 8.47, "r²SCAN+rVV10": 8.37, "PBEsol": 8.17, "RPBE": 8.4}, "with zero-point energies": {"r²SCAN": 8.52, "r²SCAN+rVV10": 8.41, "PBEsol": 8.22, "RPBE": 8.45}}}, "binding energy, eV": {"static": {"r²SCAN": 3.35, "r²SCAN+rVV10": 3.45, "PBEsol": 3.63, "RPBE": 3.36}, "with zero-point energies": {"r²SCAN": 3.35, "r²SCAN+rVV10": 3.44, "PBEsol": 3.63, "RPBE": 3.36}}, "agreement": "r²SCAN, r²SCAN+rVV10, PBEsol and RPBE put the static binding energy from 3.35 to 3.63 eV, a spread of 8% of r²SCAN's value.", "log₁₀ of the vacancies per host atom that would trap half of the guests": {"100 °C": {"r²SCAN": -45.1, "r²SCAN+rVV10": -46.4, "PBEsol": -48.8, "RPBE": -45.3}, "400 °C": {"r²SCAN": -24.9, "r²SCAN+rVV10": -25.6, "PBEsol": -26.9, "RPBE": -25.0}, "800 °C": {"r²SCAN": -15.5, "r²SCAN+rVV10": -15.9, "PBEsol": -16.8, "RPBE": -15.6}}, "in r²SCAN": {"form": "The guest is on a site of Zr, 0.04 Å from its centre.", "guest's nearest atoms' distances, Å": {"Si": [2.73, 2.73, 2.73, 2.73, 2.91, 2.91, 2.92, 2.92, 2.99, 2.99]}, "guest's Bader charge, e": -0.24, "guest's Bader volume, Å³": 15.7, "quanta of the guest's vibrations, meV": [30, 32, 33], "relaxation volume, Å³": 11.2, "strain energy of the fixed cell, eV": 0.03, "atoms around the guest (x y z from it, Å)": "Si 1.84 0.82 1.84; Si 1.84 0.82 -1.84; Si -1.84 0.82 1.84; Si -1.84 0.82 -1.84; Si 0.00 -2.24 -1.86; Si 0.00 -2.24 1.86; Si -1.87 -2.24 0.00; Si 1.87 -2.24 0.00; Si 1.88 2.32 0.00; Si -1.88 2.32 0.00"}}}, "run_times": ["a perfect crystal, relaxed in r²SCAN in VASP, 4 runs (2 to 6 atoms): 74 to 1,151 s each on 32 vCPUs (AMD EPYC, Intel Xeon).", "a perfect crystal, relaxed in PBEsol in VASP, 3 runs (2 to 6 atoms): 35 to 1,003 s each on 32 vCPUs (AMD EPYC).", "a perfect crystal, relaxed in RPBE in VASP, 3 runs (2 to 6 atoms): 33 to 723 s each on 32 vCPUs (AMD EPYC, Intel Xeon).", "a perfect crystal, relaxed in r²SCAN+rVV10 in VASP, 3 runs (2 to 6 atoms): 77 to 1,486 s each on 32 vCPUs (AMD EPYC).", "a reference gas, relaxed in r²SCAN in VASP, with its vibrations (1 atoms): 55 s on 16 vCPUs (AMD EPYC).", "a reference gas, relaxed in PBEsol in VASP, with its vibrations (1 atoms): 25 s on 16 vCPUs (Intel Xeon).", "a reference gas, relaxed in RPBE in VASP, with its vibrations (1 atoms): 31 s on 16 vCPUs (AMD EPYC).", "a reference gas, relaxed in r²SCAN+rVV10 in VASP, with its vibrations (1 atoms): 80 s on 16 vCPUs (Intel Xeon).", "single points in r²SCAN and r²SCAN+rVV10 in VASP, with Bader charges by critic2, and r²SCAN's levels on the fine mesh, 13 runs (119 to 121 atoms): 3,148 to 12,489 s each on 32 vCPUs (AMD EPYC, Intel Xeon).", "a PBEsol single point in VASP, on the coarse mesh, 13 runs (119 to 121 atoms): 673 to 1,079 s each on 16 vCPUs (AMD EPYC, Intel Xeon).", "a RPBE single point in VASP, on the coarse mesh, 13 runs (119 to 121 atoms): 568 to 1,291 s each on 16 vCPUs (AMD EPYC, Intel Xeon).", "a search for forms and paths with the learned potential PET-MAD-S 1.6, which only proposes structures (121 atoms): 1,623 s on 8 vCPUs (AMD EPYC).", "a search for forms and paths with the learned potential PET-OMat-S 1.0, which only proposes structures (121 atoms): 1,035 s on 8 vCPUs (AMD EPYC).", "the choice of the next runs, with any further paths from the learned potential PET-MAD-S 1.6, 9 runs: 2 to 334 s each on 4 vCPUs (AMD EPYC, Intel Xeon).", "a r²SCAN single point in VASP, to screen a proposed structure, 87 runs (119 to 121 atoms): 588 to 3,006 s each on 16 vCPUs (AMD EPYC, Intel Xeon).", "a r²SCAN relaxation in VASP, with the guest's force constants, 4 runs (120 to 121 atoms): 2,392 to 5,192 s each on 32 vCPUs (AMD EPYC, Intel Xeon).", "a r²SCAN search for a saddle in VASP, with the guest's force constants and a descent to its ends, 7 runs (121 atoms): 2,653 to 11,170 s each on 32 vCPUs (AMD EPYC, Intel Xeon).", "PBEsol single points in VASP, with and without spin, 4 runs (120 to 121 atoms): 1,962 to 2,845 s each on 16 vCPUs (AMD EPYC, Intel Xeon).", "a search for single sites' forms with the learned potential PET-MAD-S 1.6, which only proposes structures, 2 runs (119 atoms): 429 to 802 s each on 4 vCPUs (AMD EPYC).", "a search for single sites' forms with the learned potential PET-OMat-S 1.0, which only proposes structures, 2 runs (119 atoms): 279 to 476 s each on 4 vCPUs (AMD EPYC).", "a r²SCAN relaxation in VASP, 2 runs (119 atoms): 895 to 1,904 s each on 32 vCPUs (AMD EPYC, Intel Xeon).", "a search for the guest's forms at a vacancy with the learned potential PET-MAD-S 1.6, which only proposes structures, 4 runs (120 atoms): 194 to 282 s each on 8 vCPUs (AMD EPYC, Intel Xeon).", "a search for the guest's forms at a vacancy with the learned potential PET-OMat-S 1.0, which only proposes structures, 2 runs (120 atoms): 121 to 204 s each on 8 vCPUs (AMD EPYC)."]}